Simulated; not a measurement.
{"capacitor": "A film of wurtzite AlN (0001), 8 cation planes thick, at the polar bulk's lattice, between Al(111) electrodes, polarised upwards, with one N vacancy in the layer of cation plane 4", "model": "It's a periodic stack at 0 K, which starts as one domain with abrupt, coherent interfaces, though the search may move their outermost anions. One slab of the electrode joins the film's top to the next image's bottom, which shorts the capacitor. The cell's area is 58.3 Å², each plane has 7 of the film's cations, and the electrodes are strained onto it. Unless a change is named, the film starts stoichiometric, in whole bilayers. Polarisation is counted from the flat, layered form's, so it points to the metal-polar face.", "method": "Plane-wave PAW DFT in VASP 6.6.1 at 520 eV, with 4 irreducible k-points, Gaussian smearing of 0.15 eV and no spin. For each face the learned potential PET-MAD proposed structures, from a basin-hopping search of the registry and the outermost atoms' places, at one orientation of the electrode. Where it found several low ones, they were ranked by three DFT steps each, in a film of 6 cation planes whose middle was held as in the bulk. The whole stack's atoms and its third cell vector were then relaxed in r²SCAN+rVV10, with PET-MAD proposing the steps. Every other method is a single point on that structure. In that relaxed stack PET-MAD tried 7 anions to take. After three DFT steps its best starts had 0.00 eV and 0.01 eV (from the unrelaxed site) over the one that was relaxed in r²SCAN+rVV10, as a neutral cell. The defect repeats every 58 Å² (1.7×10¹⁴ cm⁻²), with its nearest image 8.2 Å away. A defect can trade electrons with the electrodes, and a charged one is then a sheet of charge, which can cost more than a dilute one would. The N goes to N₂ at 0 K, with no zero-point energy or correction of the molecule's binding. Where atoms took each other's sites, the defect is given where it ended. The emptied site is carried with the cation planes beside it. The bands' shifts are those of the electrostatic potential at the cations. A barrier is the distance from the Fermi level to the film's band edge, extrapolated to its outermost cations along the straight line of the electrostatic potential at its middle's atoms, whose slope is the field. In a polar (001) fluorite that line is fitted with a tail from each face, which falls to 31% a plane, so its field is the one that the middle would have without the faces' distortions. r²SCAN+rVV10's edges are those of a crystal that repeats the film's middle, on a Γ-centred mesh and without spin–orbit coupling. A layer's offset is null where it lacks a fifth or more of the bulk's anions.", "known_errors": "These energies have no measured values to be checked against. Faces of nearly the same energy can have very different barriers, and the search can miss a lower one. Between HfO₂, Hf₀.₅Zr₀.₅O₂ and ZrO₂ on one electrode, beyond the usual shift between those films, 30% of the barriers differed by over 0.25 eV (14% of their mean), and the worst by 2.5 eV, which can reverse the change on switching. So such a difference may come from the face that was found, and not from the film or electrode.", "numerical_checks": "The relaxation took 8 DFT points, and left a largest force of 0.021 eV/Å. A single point with spin ended with no moment over 0.05 µB.", "doubts": ["Some of these results are doubtful; see the notes after them."], "the_film's_bulk": {"lattice": "stress-free", "atoms_in_its_cell": 4, "that_cell's_r²SCAN+rVV10_edges_A": [3.101, 3.101, 4.968], "angles_deg": [90.0, 90.0, 120.0], "gaps_eV": {"r²SCAN+rVV10": 4.93, "PBEsol": 4.22, "LDA": 4.32, "RPBE": 4.34, "TASK": 6.01, "HSE06": 5.67}, "the_polar_phase's_r²SCAN+rVV10_polarisation_across_the_film_uC_per_cm2": 135.2, "its_PBEsol_optical_permittivity": 4.7}, "the_electrodes": {"crystal": "fcc Al", "face": "Al(111)", "r²SCAN+rVV10_bulk_a_b_c_A": [3.984, 3.984, 3.984], "principal_strains_to_fit_the_film_percent": [-2.9, -2.9], "atomic_planes": 5, "atoms_in_its_first_plane": {"Al": 9}}, "energy_to_make_it_eV": {"r²SCAN+rVV10": 6.02, "PBEsol": 5.3, "LDA": 5.81, "RPBE": 4.78, "the_methods_agree_in_sign": "yes", "PBEsol_on_a_finer_k-mesh": 5.28}, "without_the_defect": {"outcome": "It stays polar, with 100% of the bulk's polarisation across its middle.", "r²SCAN+rVV10_barriers_at_the_bottom_and_top_eV": {"for_electrons": [2.25, 2.35], "for_holes": [2.68, 2.58]}, "r²SCAN+rVV10_upward_field_MV_per_cm": 0.5}, "r²SCAN+rVV10_surroundings": {"the_emptied_site": {"height_above_the_bottom_cation_plane_A": 6.87, "its_nearest_atoms_before_A": "Al 1.88; Al 1.89; Al 1.89; Al 1.90", "and_after_A": "Al 1.91; Al 1.92; Al 1.92; Al 2.07"}, "electrons_that_the_electrode's_own_atoms_gain_at_the_bottom_and_top_by_Bader": [0.34, -0.09], "cation_planes_from_the_bottom": {"height_A": [0.0, 2.47, 4.93, 7.46, 9.96, 12.45, 14.95, 17.48], "cations'_offset_above_their_layer's_anions_A": [0.53, 0.54, 0.54, 0.6, 0.62, 0.62, 0.62, 0.65], "that_offset_in_the_bulk_A": [0.59, 0.59, 0.59, 0.59, 0.59, 0.59, 0.59, 0.59], "states_at_the_Fermi_level_per_eV_and_cation": [0.0036, 0.00038, 5.4e-05, 3.2e-05, 4.4e-05, 0.00035, 0.0043, 0.035], "cations'_mean_Bader_charge_e": [2.4, 2.4, 2.37, 2.19, 2.4, 2.4, 2.4, 2.08], "that_offset_without_the_defect_A": [0.58, 0.59, 0.59, 0.59, 0.59, 0.59, 0.59, 0.62], "the_defect's_shift_of_the_bands_against_the_Fermi_level_eV": [-0.43, -0.84, -1.22, -1.52, -1.08, -0.73, -0.38, -0.09]}}, "r²SCAN+rVV10_structure": {"formula": "N55Al101", "cell_A": [[-1.55, 8.056, 0.0], [-7.752, 2.685, 0.0], [-1.11, -1.052, 33.08]], "only_these_atoms_are_printed": "those within 4.5 Å of the defect", "the_emptied_site_x_y_z_A": [-1.57, 2.75, 6.87], "atoms_x_y_z_A": "N -6.23 3.65 4.39; N -1.57 0.95 4.39; N -6.22 9.01 4.39; N -1.57 6.34 4.39; N -7.77 6.34 4.40; N -3.13 3.65 4.40; Al -1.57 2.75 4.80; Al -4.68 2.75 4.94; Al -3.12 5.45 4.95; Al -6.22 5.43 4.96; Al -7.78 8.13 4.96; Al -0.01 0.06 4.96; Al -4.68 8.12 4.96; N -4.67 2.75 6.85; N -3.12 5.43 6.85; N -6.23 5.43 6.86; N -7.78 8.12 6.86; N -0.02 0.08 6.86; N -4.67 8.13 6.86; Al -6.22 3.65 7.46; Al -7.75 6.35 7.46; Al -1.57 0.93 7.46; Al -3.15 3.66 7.46; Al -6.22 9.02 7.46; Al -1.58 6.33 7.46; N -7.78 6.33 9.33; N -1.57 0.97 9.33; N -3.12 3.64 9.33; N -6.22 3.64 9.34; N -6.23 9.01 9.34; N -1.57 6.33 9.34; Al -6.22 5.43 9.95; Al -3.12 5.44 9.95; Al -4.68 8.12 9.95; Al -4.67 2.74 9.96; Al -7.78 8.13 9.96; Al -0.02 0.07 9.96; Al -1.57 2.75 9.96"}, "notes_on_the_results": {"doubts": ["In this stack, the bottom electrode's planes 1 and 2, counted from the film, rearranged, with atoms up to 1.2 Å (rms) from its crystal's sites.", "In the capacitor that it's compared with, the bottom electrode's planes 1 and 2, counted from the film, rearranged, with atoms up to 1.2 Å (rms) from its crystal's sites."]}, "run_times": ["r²SCAN+rVV10 relaxation of the film's bulk crystal in VASP (4 atoms): 126 s on 32 vCPUs (AMD EPYC).", "r²SCAN+rVV10, PBEsol, LDA, RPBE, TASK band edges of the film's bulk crystal in VASP (4 atoms): 22 s on 32 vCPUs (AMD EPYC).", "HSE06 band edges of the film's bulk crystal in VASP (4 atoms): 49 s on 32 vCPUs (AMD EPYC).", "r²SCAN+rVV10 Berry phases and PBEsol optical permittivity of the film's bulk crystal in VASP (4 atoms): 206 s on 32 vCPUs (Intel Xeon).", "r²SCAN+rVV10 relaxation of an electrode's bulk crystal in VASP (4 atoms): 194 s on 16 vCPUs (AMD EPYC).", "r²SCAN+rVV10 relaxation and single points of a molecule in VASP (2 atoms): 178 s on 16 vCPUs (AMD EPYC).", "search for an interface's structure with the learned potential PET-MAD, 2 runs (101 atoms): 590 to 599 s each on 32 vCPUs (AMD EPYC).", "first relaxation of a capacitor with the learned potential PET-MAD, 4 runs (129 to 157 atoms): 15 to 18 s each on 8 vCPUs (AMD EPYC).", "r²SCAN+rVV10 relaxation of a capacitor in VASP, with steps from PET-MAD, 7 runs (129 to 157 atoms): 1,293 to 2,738 s each on 32 vCPUs (AMD EPYC, Intel Xeon).", "search for a defect's site with the learned potential PET-MAD (157 atoms): 86 s on 32 vCPUs (AMD EPYC).", "r²SCAN+rVV10 single point of a capacitor in VASP, with Bader charges by critic2, 2 runs (156 to 157 atoms): 584 to 1,273 s each on 32 vCPUs (AMD EPYC).", "PBEsol, LDA, RPBE single points of a capacitor in VASP, 2 runs (156 to 157 atoms): 553 to 715 s each on 32 vCPUs (AMD EPYC).", "PBEsol single point of a capacitor in VASP, 2 runs (156 to 157 atoms): 482 to 539 s each on 32 vCPUs (AMD EPYC).", "r²SCAN+rVV10 single point of a capacitor with spin in VASP, 2 runs (156 to 157 atoms): 1,172 to 1,581 s each on 32 vCPUs (AMD EPYC, Intel Xeon).", "TASK single point of a capacitor in VASP (157 atoms): 613 s on 32 vCPUs (AMD EPYC).", "r²SCAN+rVV10 band edges and Berry phase of a crystal that repeats the film's middle in VASP (4 atoms): 48 s on 32 vCPUs (AMD EPYC)."]}